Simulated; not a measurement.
{"material": "P-4m2 CdZnTe₂(100) [zincblende (110)] on F-43m TmNiSb(110)", "family": "junctions of semiconductors and insulators", "design": {"substrate": "TmNiSb", "film": "CdZnTe2", "fit": 1}, "method": "One abrupt interface between two stoichiometric slabs in vacuum, at 0 K, with the film strained to the substrate. Indices are on the axes of each space group's standard setting. Each crystal was relaxed beforehand in r²SCAN+rVV10 in VASP. The learned potential PET-MAD ranked its faces and endings, and with D3 chose the arrangement, and but for magnetic metals and some other magnets set the film's thinning and inner displacements and each slab's far face, which DFT holds as they are. r²SCAN+rVV10 in our DFT code (PAW, 480 eV, dipole correction) relaxed up to 6 Å on each side of the interface, and the same atoms of each slab alone, for up to three pairs of endings. The values are those of the pair with the highest work of separation less the cost of its two cuts, which is the potential's less what the bare slabs gain in DFT. Band edges are those of the unstrained bulk crystals in HSE06, plus any spin–orbit shift from r²SCAN in VASP, lined up by the atoms' potentials in each slab's middle, and followed to the interface along any field there.", "check_against_measurements": {"summary": "The valence offsets were compared with published measurements on 103 pairs, whatever face was measured, and the conduction offsets on 40, many of them derived from measured gaps. They were 0.91 and 0.93 eV off (root mean square). Half of the valence offsets were within 0.38 eV, but 19 missed by over 1 eV, and the worst by 3.9 eV. Sorted afterwards, those with a face that is said to be made neutral by a partly filled plane, or with a warning of a field, did no better than predicting no change, and those with a gap of over 6 eV were about 1.2 eV off. The work and the dipole are unchecked. About a fifth of the library was added after this comparison: most of its magnets, ordered alloys and semimetals, every crystal of over 24 atoms, and those with Pr, Nd or a noble gas.", "properties": {"valence offset": {"bar": "missed, with a mean error in a change of 0.92 eV, against a bar of 0.35 and 1.76 for predicting no change", "least_change_taken_as_resolved": "0.95 eV"}, "conduction offset": {"bar": "missed, with a mean error in a change of 0.70 eV, against a bar of 0.35 and 1.42 for predicting no change", "least_change_taken_as_resolved": "0.95 eV"}}}, "known_limit": "Where our DFT code holds a lanthanide's 4f shell in the core, it uses pslibrary's PAW files with an added f projector. That projector was set by agreement with VASP, so a repeat in VASP isn't wholly independent.", "warnings": ["Under this face, CdZnTe₂'s ordered cell has planes with unlike shares of Cd and Zn, where a random alloy's are alike. So its bare levels and the values belong to this ordering and ending, and needn't be the alloy's.", "The 4f electrons of Tm are held in the core, as for a trivalent atom, by pslibrary's PAW files with an added f projector that was set by agreement with VASP.", "CdZnTe₂ is a small ordered cell, which stands for a crystal whose mixed atoms are usually disordered. Its gap and band edges may differ from a random one's by a few tenths of an eV.", "Nothing tests how far the two crystals would react in time, or whether this interface could be grown. Other faces, endings or oxygen contents can give very different values."], "caution": "Some of these results are doubtful; see the notes after them.", "substrate": {"formula": "TmNiSb", "space_group": "F-43m", "lattice_lengths_A": [6.233, 6.233, 6.233], "face": "(110)", "cells_in_the_ending": 1, "outer_planes_before_relaxing": "TmNiSb, TmNiSb at 2.2 Å", "on_the_relaxed_bare_face": "each element's outermost atom lies at a depth of 0.0 Å for Sb, 0.1 Å for Tm and 0.3 Å for Ni", "hse06_gap_eV": 0.38, "r2scan_rvv10_gap_without_spin_orbit_coupling_eV": 0.36, "spin_orbit_coupling_included": true, "bare_ionisation_energy_eV": 3.92, "bare_electron_affinity_eV": 3.54}, "film": {"formula": "CdZnTe2", "space_group": "P-4m2", "lattice_lengths_A": [4.431, 4.431, 6.381], "face": "(100)", "cells_in_the_ending": 1, "outer_planes_before_relaxing": "ZnTe, CdTe at 2.2 Å", "on_the_relaxed_bare_face": "each element's outermost atom lies at a depth of 0.0 Å for Te, 0.8 Å for Zn and 2.4 Å for Cd", "note": "The lattice lengths are the unstrained crystal's, and the bare levels the strained film's.", "hse06_gap_eV": 1.53, "r2scan_rvv10_gap_without_spin_orbit_coupling_eV": 1.36, "spin_orbit_coupling_included": true, "bare_ionisation_energy_eV": 5.41, "bare_electron_affinity_eV": 3.88}, "fit": "1 cell of CdZnTe₂(100) on 1 of TmNiSb(110), with [010] along [1-10], in 27.5 Å² and 50 atoms; the film is strained by −0.5% and −2.3% in the plane and +1.5% along its normal", "values": {"valence_offset_eV": -1.26, "conduction_offset_eV": -0.12, "work_of_separation_J_per_m2": 1.62, "shortest_distance_across_A": 2.65, "interface_dipole_eV": 0.22, "alignment": "between types I and II, as the two conduction edges are nearly level"}, "standard_errors": {"valence_offset_eV": 0.2, "conduction_offset_eV": 0.2, "interface_dipole_eV": 0.21, "shortest_distance_across_A": 0.02}, "definitions": {"valence_offset_eV": "The film's valence edge less the substrate's.", "conduction_offset_eV": "The film's conduction edge less the substrate's.", "work_of_separation_J_per_m2": "The energy to part the interface into two relaxed slabs, with the film still strained.", "shortest_distance_across_A": "The shortest distance between an atom of the substrate and one of the film.", "interface_dipole_eV": "How far joining raises the film's levels against the substrate's, from where a common vacuum level puts them.", "standard_errors": "Rough allowances for tied endings, a field in a slab, charge in r²SCAN's bands or a semimetal's gap on the k-mesh. They aren't statistical, and leave out the method's own error."}, "search": ["the learned potential PET-MAD, with D3's dispersion, relaxed 32 placings of 2 pairs of endings, and has a work of separation of 1.58 J/m² for this one", "TmNiSb ends, before relaxing and in one cell of its face, in TmNiSb, TmNiSb at 2.2 Å", "CdZnTe₂ ends, before relaxing and in one cell of its face, in ZnTe, CdTe at 2.2 Å", "CdZnTe₂'s indices are on its ordered cell's axes, and its (100) is the (110) face of its parent zincblende", "the potential has no spin, and was given Y in place of Tm"], "other_endings": ["in the same DFT with CdZnTe₂ ending in CdTe, ZnTe at 2.2 Å, which ranks 0.00 J/m² behind: valence offset −1.28 eV, conduction offset −0.13 eV, dipole +0.09 eV and work of separation 1.62 J/m², with a bare ionisation energy of 5.30 eV for CdZnTe₂ and Te–Ni nearest across (its joined cell's furthest atom, of Te, moved 0.25 Å; less sure, for charge in r²SCAN's own bands)", "another pair of endings ties with the first, in this ranking or in the potential's alone, so its values could have come first"], "bonding": "shortest distance across 2.65 Å (Zn–Sb, the film's atom first); contacts within 1.17 times their covalent radii and 0.7 Å of both atoms' shortest: Zn–Sb 3.6 per nm² at 2.65 Å, Te–Ni 3.6 per nm² at 2.67 Å, Zn–Tm 3.6 per nm² at 2.93 Å, Te–Tm 7.3 per nm² at 3.10 Å", "structure": {"cell_A": [[4.408, 0.0, 0.0], [0.0, 6.233, 0.0], [0.0, 0.0, 56.0]], "symbols": "Tm Ni Sb Tm Ni Sb Tm Ni Sb Tm Ni Sb Tm Ni Sb Tm Ni Sb Tm Ni Sb Tm Ni Sb Tm Ni Sb Tm Ni Sb Cd Te Zn Te Cd Te Zn Te Cd Te Zn Te Cd Te Zn Te Cd Te Zn Te", "substrate_atoms": 30, "positions_from_the_learned_potential_A": [[2.2, 3.17, 6.67], [4.4, 1.49, 6.87], [2.2, 0.06, 6.62], [0.0, 0.0, 8.95], [2.2, 4.65, 8.94], [4.41, 3.13, 8.92], [2.2, 3.12, 11.19], [0.0, 1.56, 11.19], [2.2, 0.0, 11.19], [4.41, 0.0, 13.39], [2.2, 4.67, 13.39], [0.0, 3.12, 13.39], [2.2, 3.12, 15.6], [0.0, 1.56, 15.6], [2.2, 0.0, 15.6], [0.0, 0.0, 17.8], [2.2, 4.67, 17.8], [4.41, 3.12, 17.8], [2.2, 3.12, 20.01], [4.41, 1.56, 20.01], [2.2, 0.0, 20.01], [0.0, 0.01, 22.24], [2.2, 4.67, 22.24], [0.0, 3.12, 22.25], [2.21, 3.12, 24.5], [0.0, 1.56, 24.47], [2.2, 6.23, 24.47], [0.0, 0.04, 26.68], [2.2, 4.68, 26.7], [0.0, 3.19, 26.73], [2.2, 4.23, 48.66], [4.4, 2.77, 49.38], [0.0, 1.62, 47.04], [2.2, 0.15, 46.96], [2.21, 4.69, 44.73], [0.0, 2.98, 44.73], [0.01, 1.57, 42.49], [2.21, 0.12, 42.49], [2.21, 4.69, 40.24], [0.0, 2.98, 40.24], [0.01, 1.57, 37.99], [2.21, 0.12, 37.99], [2.21, 4.69, 35.74], [0.0, 2.98, 35.74], [0.0, 1.54, 33.55], [2.21, 0.11, 33.47], [2.21, 4.71, 31.22], [0.0, 3.0, 31.31], [0.0, 1.84, 29.01], [2.2, 0.02, 28.87]], "relaxed_positions_A": [[2.2, 3.17, 6.67], [4.4, 1.49, 6.87], [2.2, 0.06, 6.62], [0.0, 0.0, 8.95], [2.2, 4.65, 8.94], [4.41, 3.13, 8.92], [2.2, 3.12, 11.19], [0.0, 1.56, 11.19], [2.2, 0.0, 11.19], [4.41, 0.0, 13.39], [2.2, 4.67, 13.39], [0.0, 3.12, 13.39], [2.2, 3.12, 15.6], [0.0, 1.56, 15.6], [2.2, 0.0, 15.6], [0.0, 0.0, 17.8], [2.2, 4.67, 17.8], [4.41, 3.12, 17.8], [2.2, 3.12, 20.01], [4.41, 1.56, 20.01], [2.2, 0.0, 20.01], [0.0, 0.01, 22.21], [2.2, 4.68, 22.21], [0.0, 3.12, 22.21], [2.2, 3.12, 24.44], [0.0, 1.56, 24.42], [2.2, 6.24, 24.41], [0.0, 0.03, 26.58], [2.2, 4.71, 26.56], [0.0, 3.19, 26.64], [2.2, 4.19, 48.59], [4.4, 2.74, 49.32], [0.0, 1.59, 46.97], [2.2, 0.11, 46.89], [2.21, 4.66, 44.67], [0.0, 2.94, 44.67], [0.0, 1.53, 42.42], [2.21, 0.09, 42.42], [2.21, 4.66, 40.17], [0.0, 2.94, 40.17], [0.0, 1.53, 37.92], [2.21, 0.09, 37.92], [2.21, 4.66, 35.67], [0.0, 2.94, 35.67], [0.0, 1.51, 33.45], [2.21, 0.06, 33.4], [2.21, 4.68, 31.1], [0.0, 2.96, 31.23], [0.0, 1.81, 28.9], [2.2, -0.02, 28.76]], "largest_force_eV_per_A": 0.017}, "notes_on_the_results": {"warnings": ["In r²SCAN's narrower gaps the two crystals' bands overlap, so charge that passes between them may make the offsets too small."]}, "run_times": ["structure search with the learned potential PET-MAD and D3 (50 atoms): 128 s on 16 vCPUs (AMD EPYC).", "r²SCAN+rVV10 potentials and edges of a bulk crystal in our DFT code, 2 runs (3 to 4 atoms): 5 to 7 s each on 16 vCPUs (AMD EPYC).", "HSE06 band edges of a bulk crystal in our DFT code (3 atoms): 15 s on 16 vCPUs (AMD EPYC).", "HSE06 band edges of a bulk crystal in our DFT code (4 atoms): 8 s on 16 vCPUs (AMD EPYC).", "r²SCAN+rVV10 relaxation of a slab in our DFT code, 5 runs (20 to 50 atoms): 17 to 587 s each on 16 vCPUs (AMD EPYC, Intel Xeon).", "r²SCAN+rVV10 single point of a slab in our DFT code, 5 runs (20 to 50 atoms): 25 to 134 s each on 16 vCPUs (AMD EPYC, Intel Xeon)."]}